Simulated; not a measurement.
{"series": "Os in silicides, between the sites", "what_changes": "the host", "about": "These values are gathered from the members' own records, and the series may have further members that aren't given here. A pair of members is compared in the methods that have both. The methods disagree on it if two put it in opposite orders, each by more than any stated margin, and it's otherwise too close to tell if one is within that margin. Signs are counted likewise. A percentage is null where the mean size is within the margin. Agreement between methods doesn't show that they're right.", "quantities": [{"quantity": "the solution energy from the guest's element, in eV", "methods_and_checks": [{"for": ["C49 TiSi₂", "TiSi", "TiSi₂", "Ti₅Si₃", "CoSi₂", "NiSi", "NiSi₂", "Ni₂Si", "Ni₃Si", "ZrSi₂", "NbSi₂", "MoSi₂", "Mo₃Si", "CsCl-type RuSi", "RhSi", "Pd₂Si", "TaSi₂", "WSi₂", "IrSi"], "about": "Calculated in the DFT code at 0 K, at r²SCAN's structures, which began from a learned potential's search. The other methods are single points. These solution energies haven't been checked against measurements."}, {"for": ["VSi₂", "CoSi"], "about": "The other methods are single points. These solution energies haven't been checked against measurements."}], "members": [{"member": "C49 TiSi₂", "r²SCAN": 1.48, "PBEsol": 1.94, "RPBE": 1.41, "optB86b-vdW": 1.69}, {"member": "TiSi", "r²SCAN": 4.22, "PBEsol": 4.34, "RPBE": 3.96, "optB86b-vdW": 4.21}, {"member": "TiSi₂", "r²SCAN": 2.71, "PBEsol": 3.1, "RPBE": 2.71, "optB86b-vdW": 2.84}, {"member": "Ti₅Si₃", "note": "A structure with a host atom further away lies about 0.2 eV lower, and isn't counted. Its own record lists a doubt.", "r²SCAN": 1.8, "PBEsol": 1.81, "RPBE": 1.79, "optB86b-vdW": 1.67}, {"member": "VSi₂"}, {"member": "CoSi"}, {"member": "CoSi₂", "r²SCAN": 0.4, "PBEsol": 0.3, "RPBE": 0.41, "optB86b-vdW": 0.52}, {"member": "NiSi", "note": "In its lowest form the guest has taken a host atom's site, and pushed that atom out.", "r²SCAN": 1.08, "PBEsol": 1.34, "RPBE": 1.0}, {"member": "NiSi₂", "note": "In its lowest form the guest has taken a host atom's site, and pushed that atom out.", "r²SCAN": 0.6, "PBEsol": 0.61, "RPBE": 0.64, "optB86b-vdW": 0.74}, {"member": "Ni₂Si", "note": "In its lowest form the guest has taken a host atom's site, and pushed that atom out.", "r²SCAN": 3.75, "PBEsol": 3.87, "RPBE": 3.38, "optB86b-vdW": 3.58}, {"member": "Ni₃Si", "note": "In its lowest form the guest has taken a host atom's site, and pushed that atom out.", "r²SCAN": 4.87, "PBEsol": 4.91, "RPBE": 4.28, "optB86b-vdW": 4.52}, {"member": "ZrSi₂", "r²SCAN": -0.45, "PBEsol": -0.02, "RPBE": -0.21, "optB86b-vdW": -0.04}, {"member": "NbSi₂", "r²SCAN": 3.04, "PBEsol": 3.31, "RPBE": 2.97, "optB86b-vdW": 3.04}, {"member": "MoSi₂", "note": "Its own record lists a doubt.", "r²SCAN": 6.5, "PBEsol": 6.49, "RPBE": 5.96, "optB86b-vdW": 6.03}, {"member": "Mo₃Si", "note": "In its lowest form the guest has taken a host atom's site, and pushed that atom out. A structure with a host atom further away lies about 0.2 eV lower, and isn't counted. Its own record lists a doubt.", "r²SCAN": 7.08, "PBEsol": 7.03, "RPBE": 6.45, "optB86b-vdW": 6.68}, {"member": "CsCl-type RuSi", "note": "In its lowest form the guest has taken a host atom's site, and pushed that atom out.", "r²SCAN": 7.89, "PBEsol": 7.91, "RPBE": 7.25, "optB86b-vdW": 7.44}, {"member": "RhSi", "note": "In its lowest form the guest has taken a host atom's site, and pushed that atom out.", "r²SCAN": 3.59, "PBEsol": 3.72, "RPBE": 3.35, "optB86b-vdW": 3.45}, {"member": "Pd₂Si", "note": "In its lowest form the guest has taken a host atom's site, and pushed that atom out.", "r²SCAN": 1.66, "PBEsol": 2.09, "RPBE": 1.6, "optB86b-vdW": 1.85}, {"member": "TaSi₂", "r²SCAN": 3.43, "PBEsol": 3.58, "RPBE": 3.19, "optB86b-vdW": 3.31}, {"member": "WSi₂", "note": "Its own record lists a doubt.", "r²SCAN": 6.55, "PBEsol": 6.45, "RPBE": 5.9, "optB86b-vdW": 6.01}, {"member": "IrSi", "r²SCAN": 2.85, "PBEsol": 3.03, "RPBE": 2.58, "optB86b-vdW": 2.63}]}, {"quantity": "the migration barrier as an interstitial, along the easiest direction, in eV"}]}